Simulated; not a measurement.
{"formula": "Cs2Tl2PtO6", "space_group": "C2/m", "property": "elastic stiffness", "method": {"name": "r²SCAN, from the stresses under strains of about 1% with the atoms relaxed, at 0 K", "program": "dft", "known_error": "In our tests of r²SCAN on semiconductors and insulators without moments, the bulk modulus was typically 6% from the measured one (167 crystals), and the shear modulus 4%, mostly too high (57)."}, "notes": ["The constants are the independent ones, in Voigt's notation, with x along a and y in the plane of a and b.", "The first three moduli are a polycrystal's, as Hill's means of Reuss's and Voigt's bounds, and they give the sound speeds and the Debye temperature. The hydrostatic bulk modulus is a single crystal's, in the limit of zero pressure. The minimum conductivity is Cahill's estimate of what vibrations alone would carry in the same solid fully disordered, at high temperature, and isn't the crystal's.", "An elastically stable crystal can still have unstable vibrations.", "The values leave out spin–orbit coupling.", "The remaining notes are on the crystal's structure and ground state.", "In our tests on compounds of Rh, Ir, Pd, Pt or Au with oxygen or a halogen, the gap in r²SCAN was typically 30 to 50% narrower than HSE06's, which may itself be too wide."], "caution": "Some of these results are doubtful; see the notes after them.", "values": {"bulk_modulus_GPa": 72.1, "shear_modulus_GPa": 27.6, "young_modulus_GPa": 73.5, "poisson_ratio": 0.33, "elastically_stable": true, "elastic_constants_GPa": {"C11": 153, "C12": 76.9, "C13": 30.3, "C22": 154, "C23": 29.4, "C33": 102, "C44": 13.3, "C55": 17.1, "C66": 37.5, "C15": -4.2, "C25": -0.5, "C35": -4.8, "C46": 4.4}, "density_g_per_cm3": 7.96, "hydrostatic_bulk_modulus_GPa": 68.3, "bulk_modulus_bounds_GPa": [68.3, 75.9], "shear_modulus_bounds_GPa": [23.5, 31.8], "universal_anisotropy_index": 1.9, "bulk_over_shear_modulus": 2.61, "young_moduli_along_x_y_z_GPa": [112, 113, 93.6], "linear_compressibilities_along_x_y_z_per_TPa": [3.38, 3.3, 7.97], "longitudinal_sound_speed_km_per_s": 3.7, "transverse_sound_speed_km_per_s": 1.86, "mean_sound_speed_km_per_s": 2.09, "debye_temperature_K": 236, "minimum_lattice_thermal_conductivity_W_per_m_K": 0.59}, "structure": {"cell": {"a": 5.912, "b": 10.099, "c": 7.042, "beta": 106.56}, "sites": [["Cs", "4g", 0, 0.1684, 0], ["Tl", "4h", 0, 0.3346, 0.5], ["Pt", "2c", 0, 0, 0.5], ["O", "4i", 0.2388, 0, 0.3438], ["O", "8j", 0.2006, 0.1474, 0.6576]], "relaxed_in": "r²SCAN", "starting_structure": "a guess, made by putting other elements into another crystal's structure, and relaxing or resizing it with learned potentials"}, "ground_state": {"method": "r²SCAN", "program": "dft", "energy_above_hull_meV_per_atom": 0, "magnetic_order": "none"}, "notes_on_the_results": {"notes": ["The crystal is so anisotropic that its polycrystal's shear modulus, and what follows from that, is only a rough guide."]}, "run_times": {"this_property": ["r²SCAN relaxation in a fixed cell for the elastic constants, 9 runs (11 atoms, 100 k-points): from 5 s to 24 s (both of those: 4 steps) on 16 vCPUs, summing to 92 s."]}}